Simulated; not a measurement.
{"material": "Pm-3m MgAg(111) on P6₃/mmc WS₂(0001)", "family": "metals on semiconductors and insulators", "design": {"substrate": "WS2", "film": "MgAg", "fit": 1}, "method": "One abrupt interface between two stoichiometric slabs in vacuum, at 0 K, with the film strained to the substrate. Indices are on the axes of each space group's standard setting. Each crystal was relaxed beforehand in r²SCAN+rVV10 in VASP. The learned potential PET-MAD ranked its faces and endings, and with D3 chose the arrangement, and but for magnetic metals and some other magnets set the film's thinning and inner displacements and each slab's far face, which DFT holds as they are. r²SCAN+rVV10 in our DFT code (PAW, 480 eV, dipole correction) relaxed up to 6 Å on each side of the interface, and the same atoms of each slab alone, for up to three pairs of endings. The values are those of the pair with the highest work of separation less the cost of its two cuts, which is the potential's less what the bare slabs gain in DFT. Band edges are those of the unstrained bulk crystals in HSE06, plus any spin–orbit shift from r²SCAN in VASP, lined up by the atoms' potentials in each slab's middle, and followed to the interface along any field there.", "check_against_measurements": {"summary": "The barriers were compared with published measurements on 249 pairs, whatever face was measured and with a pair's two barriers related by its measured gap, and were 0.45 eV off for electrons and 0.53 for holes (root mean square), with the largest misses on wide gaps. Their differences between two substrates under one metal beat predicting none, though for electrons only narrowly without the gaps of over 5 eV, but those between two metals on one substrate didn't: they were 0.44 eV off against 0.38, though 70% of those measured at 0.2 eV or more had the right sign. The works were compared with those of 62 pairs, mostly from liquid drops on ceramics or glass and then raised by 28% (the median by which the solid metals' calculated surface energies exceed their liquids' measured surface tensions), and were 0.76 J/m² too high on average, most of all on nitrides, SiC and diamond, and their differences were worse than predicting none (1.04 against 0.54 J/m²). The dipole is unchecked. Where two metals' barriers were calculated to differ by 0.65 eV or more, the measured difference was typically a third of that, so a ranking of metals is the calculation's, and may not hold in real contacts. The 25 electron barriers that were calculated at 0.6 eV or less, with 1.5 eV or more for holes, were 0.5 eV too low on average. About a fifth of the library was added after this comparison: most of its magnets, ordered alloys and semimetals, every crystal of over 24 atoms, and those with Pr, Nd or a noble gas. Eleven electron barriers with those metals, seven of them Cr's, were then 0.77 eV off, or 0.43 without Cr on BN, which was 2.2 eV too low. Three more were stopped unfinished.", "properties": {"electron barrier": {"bar": "missed, with an error in a change of substrate of 0.63 eV, against a bar of 0.40 and 1.31 for predicting no change", "least_change_taken_as_resolved": "0.65 eV"}, "hole barrier": {"bar": "missed, with an error in a change of substrate of 0.80 eV, against a bar of 0.40 and 1.71 for predicting no change", "least_change_taken_as_resolved": "0.8 eV"}}, "failed": {"a barrier's change between two metals on one substrate": "an error of 0.44 eV, against a bar of 0.40 and 0.38 for predicting no change", "work of separation": "an error in a change of 1.04 J/m², against a bar of 0.45 and 0.54 for predicting no change"}}, "known_limit": "Against measurements of liquid metals on crystals with a gap, this method's works of separation did worse than predicting no change. They are those of ideal, clean faces, and can be many times the measured ones, above all on diamond, SiC and nitrides.", "warnings": ["Nothing tests how far the two crystals would react in time, or whether this interface could be grown. Other faces, endings or oxygen contents can give very different values."], "substrate": {"formula": "WS2", "space_group": "P6_3/mmc", "lattice_lengths_A": [3.167, 3.167, 12.419], "face": "(0001)", "cells_in_the_ending": 1, "outer_planes_before_relaxing": "S, W at 1.6 Å", "on_the_relaxed_bare_face": "each element's outermost atom lies at a depth of 0.0 Å for S and 1.6 Å for W", "hse06_gap_eV": 1.5, "r2scan_rvv10_gap_without_spin_orbit_coupling_eV": 1.11, "spin_orbit_coupling_included": true, "bare_ionisation_energy_eV": 5.46, "bare_electron_affinity_eV": 3.95}, "film": {"formula": "MgAg", "space_group": "Pm-3m", "lattice_lengths_A": [3.286, 3.286, 3.286], "face": "(111)", "cells_in_the_ending": 1, "outer_planes_before_relaxing": "Mg, Ag at 0.9 Å, Mg at 1.9 Å, Ag at 2.8 Å", "on_the_relaxed_bare_face": "each element's outermost atom lies at a depth of 0.0 Å for Mg and 0.9 Å for Ag", "note": "The lattice lengths are the unstrained crystal's, and the bare levels the strained film's.", "bare_work_function_eV": 3.5}, "fit": "4 cells of MgAg(111) on 9 of WS₂(0001), with [1-10] along [11-20], in 78.2 Å² and 164 atoms; the film is strained by +2.2% and +2.2% in the plane and −0.8% along its normal", "values": {"electron_barrier_eV": 0.44, "hole_barrier_eV": 1.06, "work_of_separation_J_per_m2": 0.59, "shortest_distance_across_A": 2.48, "interface_dipole_eV": -0.89}, "standard_errors": {}, "definitions": {"electron_barrier_eV": "The substrate's conduction edge less the Fermi level.", "hole_barrier_eV": "The Fermi level less the substrate's valence edge.", "work_of_separation_J_per_m2": "The energy to part the interface into two relaxed slabs, with the film still strained.", "shortest_distance_across_A": "The shortest distance between an atom of the substrate and one of the film.", "interface_dipole_eV": "How far joining raises the film's levels against the substrate's, from where a common vacuum level puts them."}, "search": ["the learned potential PET-MAD, with D3's dispersion, relaxed 32 placings of 2 pairs of endings, and has a work of separation of 1.13 J/m² for this one", "WS₂ ends, before relaxing and in one cell of its face, in S, W at 1.6 Å", "MgAg ends, before relaxing and in one cell of its face, in Mg, Ag at 0.9 Å, Mg at 1.9 Å, Ag at 2.8 Å"], "other_endings": ["in the same DFT with MgAg ending in Ag, Mg at 0.9 Å, Ag at 1.9 Å, Mg at 2.8 Å, which ranks 0.02 J/m² behind: electron barrier 0.41 eV, hole barrier 1.09 eV, dipole −0.43 eV and work of separation 0.59 J/m², with a bare work function of 3.94 eV for MgAg and Ag–S nearest across (its joined cell's furthest atom, of Ag, moved 0.31 Å)"], "bonding": "shortest distance across 2.48 Å (Mg–S, the film's atom first); contacts within 1.17 times their covalent radii and 0.7 Å of both atoms' shortest: Mg–S 9.0 per nm² at 2.48–2.75 Å", "structure": {"cell_A": [[9.502, 0.0, 0.0], [-4.751, 8.229, 0.0], [0.0, 0.0, 50.4]], "symbols": "S W S S W S S W S S W S S W S S W S S W S S W S S W S S W S S W S S W S S W S S W S S W S S W S S W S S W S S W S S W S S W S S W S S W S S W S S W S S W S S W S S W S S W S S W S S W S S W S S W S S W S S W S S W S Ag Mg Ag Mg Ag Mg Ag Mg Ag Mg Ag Mg Ag Mg Ag Mg Ag Mg Ag Mg Ag Mg Ag Mg Ag Mg Ag Mg Ag Mg Ag Mg Ag Mg Ag Mg Ag Mg Ag Mg Ag Mg Ag Mg Ag Mg Ag Mg Ag Mg Ag Mg Ag Mg Ag Mg", "substrate_atoms": 108, "positions_from_the_learned_potential_A": [[1.58, 0.91, 7.36], [-0.0, 1.83, 8.92], [1.58, 0.91, 10.48], [-0.0, 1.83, 13.53], [1.58, 0.91, 15.1], [-0.0, 1.83, 16.66], [1.58, 0.91, 19.74], [-0.0, 1.83, 21.31], [1.58, 0.91, 22.87], [-0.0, 1.82, 25.91], [1.58, 0.9, 27.49], [-0.01, 1.81, 29.05], [0.0, 3.66, 7.36], [-1.58, 4.57, 8.92], [0.0, 3.66, 10.48], [-1.58, 4.57, 13.53], [-0.0, 3.66, 15.1], [-1.58, 4.57, 16.66], [-0.0, 3.66, 19.74], [-1.58, 4.57, 21.31], [-0.0, 3.66, 22.87], [-1.59, 4.57, 25.91], [-0.02, 3.65, 27.49], [-1.6, 4.57, 29.05], [-1.58, 6.4, 7.36], [-3.17, 7.31, 8.92], [-1.58, 6.4, 10.48], [-3.17, 7.31, 13.53], [-1.58, 6.4, 15.1], [-3.17, 7.31, 16.66], [-1.58, 6.4, 19.74], [-3.17, 7.31, 21.31], [-1.58, 6.4, 22.87], [-3.17, 7.31, 25.91], [-1.6, 6.4, 27.49], [-3.17, 7.31, 29.07], [4.75, 0.91, 7.36], [3.17, 1.83, 8.92], [4.75, 0.91, 10.48], [3.17, 1.83, 13.53], [4.75, 0.91, 15.1], [3.17, 1.83, 16.66], [4.75, 0.91, 19.74], [3.17, 1.83, 21.31], [4.75, 0.91, 22.87], [3.16, 1.82, 25.91], [4.76, 0.92, 27.47], [3.16, 1.81, 29.05], [3.17, 3.66, 7.36], [1.58, 4.57, 8.92], [3.17, 3.66, 10.48], [1.58, 4.57, 13.53], [3.17, 3.66, 15.1], [1.58, 4.57, 16.66], [3.17, 3.66, 19.74], [1.58, 4.57, 21.31], [3.17, 3.66, 22.87], [1.58, 4.57, 25.92], [3.18, 3.65, 27.49], [1.58, 4.57, 29.0], [1.58, 6.4, 7.36], [-0.0, 7.31, 8.92], [1.58, 6.4, 10.48], [-0.0, 7.31, 13.53], [1.58, 6.4, 15.1], [-0.0, 7.31, 16.66], [1.58, 6.4, 19.74], [-0.0, 7.31, 21.31], [1.58, 6.4, 22.87], [-0.01, 7.31, 25.91], [1.58, 6.42, 27.49], [-0.02, 7.32, 29.05], [7.92, 0.91, 7.36], [6.33, 1.83, 8.92], [7.92, 0.91, 10.48], [6.33, 1.83, 13.53], [7.92, 0.91, 15.1], [6.33, 1.83, 16.66], [7.92, 0.91, 19.74], [6.33, 1.83, 21.31], [7.92, 0.91, 22.87], [6.33, 1.83, 25.9], [7.91, 0.92, 27.47], [6.33, 1.83, 29.07], [6.34, 3.66, 7.36], [4.75, 4.57, 8.92], [6.33, 3.66, 10.48], [4.75, 4.57, 13.53], [6.33, 3.66, 15.1], [4.75, 4.57, 16.66], [6.33, 3.66, 19.74], [4.75, 4.57, 21.31], [6.33, 3.66, 22.87], [4.75, 4.57, 25.91], [6.33, 3.65, 27.47], [4.76, 4.57, 29.05], [4.75, 6.4, 7.36], [3.17, 7.31, 8.92], [4.75, 6.4, 10.48], [3.17, 7.31, 13.53], [4.75, 6.4, 15.1], [3.17, 7.31, 16.66], [4.75, 6.4, 19.74], [3.17, 7.31, 21.31], [4.75, 6.4, 22.87], [3.17, 7.31, 25.91], [4.76, 6.4, 27.49], [3.17, 7.32, 29.05], [6.32, 1.78, 43.04], [6.32, 4.52, 42.38], [-0.81, 3.15, 41.67], [6.32, 1.77, 40.44], [6.31, 4.51, 39.56], [-0.81, 3.14, 38.71], [6.31, 1.77, 37.72], [6.31, 4.51, 36.78], [-0.81, 3.14, 35.86], [6.32, 1.78, 34.94], [6.32, 4.53, 33.87], [-0.83, 3.15, 33.02], [6.32, 1.78, 32.2], [6.33, 4.54, 31.14], [1.57, 1.78, 43.04], [1.57, 4.52, 42.38], [3.94, 3.15, 41.67], [1.56, 1.77, 40.44], [1.56, 4.51, 39.56], [3.94, 3.14, 38.71], [1.56, 1.77, 37.72], [1.56, 4.51, 36.78], [3.94, 3.14, 35.86], [1.56, 1.75, 34.99], [1.56, 4.51, 34.05], [3.96, 3.15, 33.02], [1.57, 1.79, 32.33], [1.56, 4.53, 31.43], [3.95, 5.89, 43.04], [8.7, 0.4, 42.38], [-3.18, 7.26, 41.67], [3.94, 5.89, 40.44], [8.69, 0.4, 39.56], [-3.19, 7.26, 38.71], [3.94, 5.88, 37.72], [8.69, 0.4, 36.78], [-3.19, 7.25, 35.88], [3.95, 5.89, 34.98], [8.69, 0.41, 33.88], [-3.18, 7.27, 33.02], [3.96, 5.9, 32.31], [8.73, 0.42, 31.15], [-0.8, 5.89, 43.04], [3.94, 0.4, 42.38], [1.57, 7.26, 41.67], [-0.81, 5.89, 40.44], [3.94, 0.4, 39.56], [1.56, 7.26, 38.71], [-0.81, 5.88, 37.72], [3.94, 0.4, 36.78], [1.56, 7.26, 35.85], [-0.83, 5.9, 34.99], [3.95, 0.41, 33.88], [1.57, 7.28, 33.01], [-0.81, 5.91, 32.32], [3.9, 0.41, 31.15]], "relaxed_positions_A": [[1.58, 0.91, 7.36], [-0.0, 1.83, 8.92], [1.58, 0.91, 10.48], [0.0, 1.83, 13.53], [1.58, 0.91, 15.1], [0.0, 1.83, 16.66], [1.58, 0.91, 19.74], [0.0, 1.83, 21.31], [1.58, 0.91, 22.87], [0.0, 1.83, 25.91], [1.58, 0.89, 27.48], [-0.01, 1.8, 29.07], [0.0, 3.66, 7.36], [-1.58, 4.57, 8.92], [0.0, 3.66, 10.48], [-1.58, 4.57, 13.53], [0.0, 3.66, 15.1], [-1.58, 4.57, 16.66], [0.0, 3.66, 19.74], [-1.58, 4.57, 21.31], [0.0, 3.66, 22.87], [-1.58, 4.57, 25.91], [-0.02, 3.64, 27.49], [-1.61, 4.57, 29.06], [-1.58, 6.4, 7.36], [-3.17, 7.31, 8.92], [-1.58, 6.4, 10.48], [-3.17, 7.31, 13.53], [-1.58, 6.4, 15.1], [-3.17, 7.31, 16.66], [-1.58, 6.4, 19.74], [-3.17, 7.31, 21.31], [-1.58, 6.4, 22.87], [-3.17, 7.31, 25.9], [-1.59, 6.4, 27.47], [-3.17, 7.31, 29.07], [4.75, 0.91, 7.36], [3.17, 1.83, 8.92], [4.75, 0.91, 10.48], [3.17, 1.83, 13.53], [4.75, 0.91, 15.1], [3.17, 1.83, 16.66], [4.75, 0.91, 19.74], [3.17, 1.83, 21.31], [4.75, 0.91, 22.87], [3.16, 1.83, 25.91], [4.76, 0.91, 27.46], [3.17, 1.8, 29.07], [3.17, 3.66, 7.36], [1.58, 4.57, 8.92], [3.17, 3.66, 10.48], [1.58, 4.57, 13.53], [3.17, 3.66, 15.1], [1.58, 4.57, 16.66], [3.17, 3.66, 19.74], [1.58, 4.57, 21.31], [3.17, 3.66, 22.87], [1.58, 4.57, 25.94], [3.19, 3.64, 27.49], [1.58, 4.57, 29.04], [1.58, 6.4, 7.36], [-0.0, 7.31, 8.92], [1.58, 6.4, 10.48], [0.0, 7.31, 13.53], [1.58, 6.4, 15.1], [0.0, 7.31, 16.66], [1.58, 6.4, 19.74], [0.0, 7.31, 21.31], [1.58, 6.4, 22.87], [-0.0, 7.3, 25.91], [1.58, 6.42, 27.49], [-0.02, 7.32, 29.06], [7.92, 0.91, 7.36], [6.33, 1.83, 8.92], [7.92, 0.91, 10.48], [6.33, 1.83, 13.53], [7.92, 0.91, 15.1], [6.33, 1.83, 16.66], [7.92, 0.91, 19.74], [6.33, 1.83, 21.31], [7.92, 0.91, 22.87], [6.33, 1.82, 25.88], [7.91, 0.91, 27.46], [6.33, 1.82, 29.04], [6.34, 3.66, 7.36], [4.75, 4.57, 8.92], [6.33, 3.66, 10.48], [4.75, 4.57, 13.53], [6.33, 3.66, 15.1], [4.75, 4.57, 16.66], [6.33, 3.66, 19.74], [4.75, 4.57, 21.31], [6.33, 3.66, 22.87], [4.74, 4.57, 25.91], [6.33, 3.64, 27.46], [4.77, 4.57, 29.07], [4.75, 6.4, 7.36], [3.17, 7.31, 8.92], [4.75, 6.4, 10.48], [3.17, 7.31, 13.53], [4.75, 6.4, 15.1], [3.17, 7.31, 16.66], [4.75, 6.4, 19.74], [3.17, 7.31, 21.31], [4.75, 6.4, 22.87], [3.16, 7.3, 25.91], [4.76, 6.4, 27.48], [3.18, 7.32, 29.06], [6.32, 1.79, 43.19], [6.32, 4.54, 42.52], [-0.81, 3.17, 41.82], [6.31, 1.79, 40.59], [6.31, 4.53, 39.71], [-0.82, 3.16, 38.86], [6.31, 1.79, 37.87], [6.31, 4.53, 36.93], [-0.83, 3.17, 35.94], [6.31, 1.79, 35.05], [6.33, 4.53, 34.08], [-0.81, 3.15, 33.11], [6.32, 1.79, 32.3], [6.34, 4.53, 31.31], [1.57, 1.79, 43.19], [1.56, 4.54, 42.52], [3.94, 3.17, 41.82], [1.56, 1.79, 40.59], [1.56, 4.53, 39.71], [3.93, 3.16, 38.86], [1.56, 1.79, 37.87], [1.56, 4.53, 36.93], [3.92, 3.16, 35.95], [1.56, 1.78, 35.09], [1.57, 4.52, 34.18], [3.96, 3.15, 33.11], [1.57, 1.79, 32.37], [1.59, 4.52, 31.51], [3.94, 5.91, 43.19], [8.69, 0.42, 42.52], [-3.19, 7.28, 41.82], [3.94, 5.9, 40.59], [8.68, 0.42, 39.71], [-3.19, 7.27, 38.86], [3.93, 5.9, 37.87], [8.69, 0.42, 36.93], [-3.21, 7.28, 35.95], [3.94, 5.91, 35.08], [8.7, 0.41, 34.08], [-3.18, 7.27, 33.08], [3.95, 5.91, 32.37], [8.72, 0.41, 31.31], [-0.81, 5.91, 43.19], [3.94, 0.42, 42.52], [1.56, 7.28, 41.82], [-0.82, 5.9, 40.59], [3.93, 0.42, 39.71], [1.56, 7.27, 38.86], [-0.82, 5.9, 37.87], [3.93, 0.42, 36.93], [1.54, 7.29, 35.94], [-0.83, 5.91, 35.09], [3.95, 0.41, 34.08], [1.58, 7.28, 33.11], [-0.81, 5.91, 32.37], [3.95, 0.41, 31.31]], "largest_force_eV_per_A": 0.024}, "run_times": ["structure search with the learned potential PET-MAD and D3 (164 atoms): 187 s on 16 vCPUs (AMD EPYC).", "r²SCAN+rVV10 potentials and edges of a bulk crystal in our DFT code (6 atoms): 7 s on 16 vCPUs (AMD EPYC).", "HSE06 band edges of a bulk crystal in our DFT code (6 atoms): 10 s on 16 vCPUs (AMD EPYC).", "r²SCAN+rVV10 relaxation of a slab in our DFT code, 5 runs (56 to 164 atoms): 39 to 370 s each on 16 vCPUs (AMD EPYC, Intel Xeon).", "r²SCAN+rVV10 single point of a slab in our DFT code, 5 runs (56 to 164 atoms): 59 to 391 s each on 16 vCPUs (AMD EPYC)."]}